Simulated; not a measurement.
{"material": "YPd", "structure_type": "space group Cmcm", "space_group": "Cmcm (63)", "method": "Plane-wave PAW DFT in our DFT code, on a perfect, fully ordered crystal. r²SCAN, PBEsol and RPBE each relaxed it at 0 K within its space group, and searched its primitive cell for a lower electronic or magnetic state. Each keeps its own lattice. The main method is r²SCAN, whose lattice and moments any further method takes, with no such search. Spin–orbit coupling is left out unless it's named. The values are thermal means at 295 K over the interpolated bands' Fermi surface, of both spins. ρλ is the resistivity times the mean free path if every state has the same path, and at equal specularity and reflection a lower one usually means that walls and grain boundaries cost less. Its mean is that of the mean conductivity. The ballistic conductance is per area of the named plane. Sheets are counted in the double-zone scheme where the space group sticks bands together. A separate HSE06 run did search for a lower state, and the doubts give its result. These values have no lab check of their own.", "conventional_cell_by_method": {"r²SCAN": {"a_A": 3.7325, "b_A": 10.4854, "c_A": 4.5607}, "PBEsol": {"a_A": 3.6747, "b_A": 10.3929, "c_A": 4.5214}, "RPBE": {"a_A": 3.7807, "b_A": 10.6642, "c_A": 4.6264}}, "primitive_cell_in_r²SCAN": {"vectors_A": [[1.8662, -5.2427, 0.0], [1.8662, 5.2427, 0.0], [0.0, 0.0, 4.5607]], "fractional_sites": [["Y", 0.8629, 0.1371, 0.25], ["Y", 0.1371, 0.8629, 0.75], ["Pd", 0.5853, 0.4147, 0.25], ["Pd", 0.4147, 0.5853, 0.75]]}, "by_method": {"r²SCAN": {"rho_lambda_1e-16_ohm_m2": {"along a": 12.2, "along b": 22.7, "along c": 8.71, "mean": 12.5}, "ballistic_conductance_1e15_S_m2": {"(001)": 0.739, "(100)": 0.566, "(010)": 0.405, "(110)": 0.569, "(101)": 0.687, "(011)": 0.695, "(111)": 0.67, "mean over all planes": 0.602}, "area_of_both_spins_per_A2": 24.5, "mean_speed_1e5_m_s": 5.78, "states_per_eV_and_atom": 0.633}, "PBEsol": {"rho_lambda_1e-16_ohm_m2": {"along a": 11.9, "along b": 21.5, "along c": 8.67, "mean": 12.2}, "ballistic_conductance_1e15_S_m2": {"(001)": 0.748, "(100)": 0.575, "(010)": 0.43, "(110)": 0.582, "(101)": 0.699, "(011)": 0.704, "(111)": 0.681, "mean over all planes": 0.614}, "area_of_both_spins_per_A2": 25.0, "mean_speed_1e5_m_s": 5.54, "states_per_eV_and_atom": 0.643}, "RPBE": {"rho_lambda_1e-16_ohm_m2": {"along a": 13.1, "along b": 22.5, "along c": 8.88, "mean": 12.9}, "ballistic_conductance_1e15_S_m2": {"(001)": 0.722, "(100)": 0.532, "(010)": 0.402, "(110)": 0.539, "(101)": 0.662, "(011)": 0.68, "(111)": 0.645, "mean over all planes": 0.583}, "area_of_both_spins_per_A2": 23.8, "mean_speed_1e5_m_s": 5.39, "states_per_eV_and_atom": 0.685}, "r²SCAN with spin–orbit coupling": {"rho_lambda_1e-16_ohm_m2": {"along a": 12.2, "along b": 22.8, "along c": 8.89, "mean": 12.6}, "ballistic_conductance_1e15_S_m2": {"(001)": 0.725, "(100)": 0.563, "(010)": 0.402, "(110)": 0.566, "(101)": 0.68, "(011)": 0.683, "(111)": 0.662, "mean over all planes": 0.595}, "area_of_both_spins_per_A2": 24.3, "mean_speed_1e5_m_s": 5.75, "states_per_eV_and_atom": 0.633}, "LAK": {"rho_lambda_1e-16_ohm_m2": {"along a": 12.0, "along b": 23.2, "along c": 8.69, "mean": 12.4}, "ballistic_conductance_1e15_S_m2": {"(001)": 0.742, "(100)": 0.577, "(010)": 0.397, "(110)": 0.577, "(101)": 0.691, "(011)": 0.697, "(111)": 0.672, "mean over all planes": 0.604}, "area_of_both_spins_per_A2": 24.6, "mean_speed_1e5_m_s": 5.77, "states_per_eV_and_atom": 0.643}, "TASK": {"rho_lambda_1e-16_ohm_m2": {"along a": 11.9, "along b": 22.7, "along c": 8.69, "mean": 12.3}, "ballistic_conductance_1e15_S_m2": {"(001)": 0.742, "(100)": 0.579, "(010)": 0.403, "(110)": 0.58, "(101)": 0.694, "(011)": 0.698, "(111)": 0.676, "mean over all planes": 0.608}, "area_of_both_spins_per_A2": 24.8, "mean_speed_1e5_m_s": 6.21, "states_per_eV_and_atom": 0.603}, "HSE06": {"rho_lambda_1e-16_ohm_m2": {"along a": 12.8, "along b": 23.0, "along c": 8.66, "mean": 12.6}, "ballistic_conductance_1e15_S_m2": {"(001)": 0.738, "(100)": 0.546, "(010)": 0.393, "(110)": 0.55, "(101)": 0.676, "(011)": 0.693, "(111)": 0.659, "mean over all planes": 0.593}, "area_of_both_spins_per_A2": 24.2, "mean_speed_1e5_m_s": 6.64, "states_per_eV_and_atom": 0.548}}, "no_result": {"r²SCAN in VASP": "It stopped with an error."}, "mean_rho_lambda": {"range_across_methods_as_percent_of_their_mean": 5.1, "over_copper's_in_the_same_functional": {"r²SCAN": 1.9, "PBEsol": 1.87, "RPBE": 1.86, "r²SCAN with spin–orbit coupling": 1.91, "LAK": 1.88, "TASK": 1.88, "HSE06": 1.92}}, "sheets_in_r²SCAN_at_0_K_with_at_least_1_percent_of_the_area": [{"copies": 1, "form": "open", "percent_of_the_area": 99.0, "mean_speed_1e5_m_s": 5.78}, {"copies": 2, "form": "closed, around electrons", "percent_of_the_area": 1.5, "mean_speed_1e5_m_s": 5.41}], "percent_of_the_projected_states_within_0.1_eV_of_the_Fermi_level_in_r²SCAN": {"Y s": 11, "Y p": 4, "Y d": 63, "Pd s": 5, "Pd p": 7, "Pd d": 10}, "notes_on_the_results": {"doubts": ["In HSE06 the program warned of a possible lower state, with a gap or unpaired spins, though true metals can get that warning too. A search of the primitive cell found none."]}, "run_times": ["r²SCAN relaxation of the crystal, with a search for lower electronic states, in our DFT code (4 atoms): 88 s on 32 vCPUs (AMD EPYC).", "PBEsol relaxation of the crystal, with a search for lower electronic states, in our DFT code (4 atoms): 47 s on 32 vCPUs (AMD EPYC).", "RPBE relaxation of the crystal, with a search for lower electronic states, in our DFT code (4 atoms): 75 s on 32 vCPUs (Intel Xeon).", "r²SCAN Fermi surface, in our DFT code (4 atoms): 32 s on 16 vCPUs (Intel Xeon 6975P-C).", "PBEsol Fermi surface, in our DFT code (4 atoms): 18 s on 16 vCPUs (Intel Xeon 6975P-C).", "RPBE Fermi surface, in our DFT code (4 atoms): 18 s on 16 vCPUs (Intel Xeon 6975P-C).", "r²SCAN with spin–orbit coupling Fermi surface, in our DFT code (4 atoms): 136 s on 16 vCPUs (Intel Xeon).", "LAK Fermi surface, in our DFT code (4 atoms): 29 s on 16 vCPUs (Intel Xeon 6975P-C).", "TASK Fermi surface, in our DFT code (4 atoms): 51 s on 16 vCPUs (Intel Xeon).", "HSE06 Fermi surface, in our DFT code (4 atoms): 88 s on 16 vCPUs (Intel Xeon Platinum 8488C).", "HSE06 Fermi surface after a search for lower electronic states, in our DFT code (4 atoms): 277 s on 16 vCPUs (AMD EPYC 9755)."]}